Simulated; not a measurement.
{"reaction": "RuCl4 + SiH2Cl2 → RuHCl3 + SiHCl3", "what": "Exchange of ligands in the gas: Cl on Ru changes places with H on the Si of SiH2Cl2.", "about": "One reaction of two uncharged molecules in the gas. The first is a precursor for atomic layer or chemical vapour deposition, a fragment of one or the product of its earlier exchanges, and the other a co-reactant, etchant, by-product or radical that it may meet. Such reactions run where doses overlap, and are only analogues of those on a surface. The reaction was listed by rule, so the same pair may react faster in another way, and its molecules may never have been made. Each is taken as a monomer, though some, such as BH3 and many of Al's, dimerise. Formulas show which atoms are joined, and no multiple bonds.", "method": {"program": "PySCF 2.15.1, in Gaussian basis sets with density fitting. Elements beyond Kr have scalar-relativistic core potentials, and lighter ones no relativity.", "search": "The learned potential OrbMol-v2 searched each molecule's shapes, conformers and spins. It sought the path from random guesses with the bonds half made, and by drawing the free molecules together, and followed each saddle down on both sides. Isomers of one complex are taken to interconvert freely.", "structures": "The lowest few forms of each molecule and the lowest path's saddles were relaxed in ωB97X-D3(BJ), in def2-TZVP with def2-SVP on C and H. So were that path's intermediates, and the reactants' complex and the deepest one where the potential binds them by over 34 kJ/mol, in one whole spin. That functional also gave the harmonic vibrations (by finite differences), the dipoles, the Mayer bond orders and the Hirshfeld charges, whose free atoms are spherical, spin-restricted Hartree–Fock ones.", "energies": "Single points on those structures in def2-TZVPD, with no counterpoise correction. ωB97M-V is the main method, and each molecule has the spin that is lowest in it. Open shells are unrestricted, and so is a singlet saddle, pair's complex or molecule with a partly filled d shell, where ωB97X-D3(BJ) finds that lower. Those states were tested for stability only in that functional, from which the others start. The d⁰ molecules of Cr, Ru and Os were tested too, unless a doubt says otherwise, but are taken as open shells only where all four functionals prefer that by 8 kJ/mol or more, since exact exchange favours it. Other singlet molecules are restricted and untested. r²SCAN has no exact exchange, and usually puts barriers too low. Spin–orbit coupling is left out, but for the levels of free O, OH and halogen atoms, which are from separate first-order PBE0 runs in our DFT code.", "CCSD(T)": "On restricted Hartree–Fock orbitals with a frozen core, in def2-TZVPP, plus MP2's change on going to def2-QZVPP. It isn't extrapolated to a complete basis. Transition metals' outer s and p shells, and the d shells of Ga to Br and In to I, are correlated in these valence bases with no counterpoise correction, which overbinds their saddles and complexes (by up to 26 kJ/mol, or 39%, in a few tests in MP2).", "thermal_terms": "Ideal gases at 1 bar, of rigid rotors with unscaled harmonic vibrations, each in one conformer. The entropy of modes under about 100 cm⁻¹ is damped by Grimme's formula. All the methods share these terms.", "rates": "Transition-state theory from the free reactants over each saddle, with Eckart's tunnelling. That is in series with their meeting, as hard spheres 5 Å across, and with the products' parting, by detailed balance with such a meeting (or for a single product, with its falling apart at kT/h). They're forward rates, in the limit of high pressure, with any complex in a steady state. An error of 10 kJ/mol changes one eightfold at 300 °C. The shared entropies' error can be tenfold too, and isn't in the spread."}, "known_errors": ["Against measurements on small molecules, ωB97M-V missed three of our five marks. Its reaction enthalpies are off by 7 kJ/mol on average (8%) in 27 cases with no transition metal, which passed, and by 20 (24%) in 14 with one, which missed. Its 16 rates of abstraction are off threefold on average, which passed. Its 12 other rates are off twentyfold, and their changes between like cases by 106%, which missed. The worst are its only two of transition metals: Ti(NMe2)4 with NH3 is ten million times too slow, for no known reason, and Fe(CO)4 with H2, which changes spin, 20,000 times too fast. Its 20 activation energies are off by 7 kJ/mol (42%), which missed. In that order CCSD(T), which lacks that Ti case, is off by 6%, 16%, elevenfold, eightfold and 21%. Four more cases have no calculated rate. Nearly all the rates are of silanes and germanes, and none is of Mo, W, Ru, Rh or Ir, nor of an exchange between centres, a silylation, an addition to an oxo or a transfer of O.", "In 47 random cases with a rate, most of them small, a separate search from other random starts gave one over ten times higher in 1 (2%), by 300,000 times, and over ten times lower in 2.", "DFT refines only the potential's lowest saddle for a stage, unless that fails. "], "molecules": {"RuCl4": {"spin": "singlet", "other_spins_over_it_kJ_mol": {"quintet": {"ωB97M-V": 25.2, "PW6B95-D3(BJ)": 20.9, "PBE0-D3(BJ)": 6.1, "r²SCAN-D4": -11.8}, "triplet": {"ωB97M-V": 33.0, "PW6B95-D3(BJ)": 28.4, "PBE0-D3(BJ)": 22.0, "r²SCAN-D4": 18.0}}, "reacting_bonds": ["Ru–Cl 2.16 Å, order 1.10"], "charges_e": ["Ru +0.51"], "dipole_D": 0.01, "symmetry_number": 12}, "SiH2Cl2": {"spin": "singlet", "reacting_bonds": ["Si–H 1.47 Å, order 0.94"], "charges_e": ["Si +0.35"], "dipole_D": 1.23, "symmetry_number": 2}, "RuHCl3": {"spin": "singlet", "other_spins_over_it_kJ_mol": {"triplet": {"ωB97M-V": 3.0, "PW6B95-D3(BJ)": 1.9, "PBE0-D3(BJ)": -4.0, "r²SCAN-D4": -6.3}}, "reacting_bonds": ["Ru–H 1.52 Å, order 0.95"], "charges_e": ["Ru +0.44"], "dipole_D": 0.09, "symmetry_number": 3}, "SiHCl3": {"spin": "singlet", "reacting_bonds": ["Si–Cl 2.03 Å, order 1.22"], "charges_e": ["Si +0.35"], "dipole_D": 0.83, "symmetry_number": 3}}, "reaction_enthalpy_at_298_K_kJ_mol": {"ωB97M-V": -81.4, "PW6B95-D3(BJ)": -70.2, "PBE0-D3(BJ)": -74.0, "r²SCAN-D4": -66.1, "CCSD(T)": -84.0, "range": "17.9 kJ/mol, 24% of their mean size", "signs": "agree"}, "of_which_zero_point_kJ_mol": 1.2, "reaction_entropy_at_298_K_J_mol_K": 4.7, "ωB97M-V_reaction_free_energy_at_1_bar_kJ_mol": {"100 °C": -83.5, "200 °C": -84.6, "300 °C": -85.7, "400 °C": -86.9}, "paths": [{"whole_spin": "singlet", "tries": 216, "path": "The lowest found. A lower one may exist.", "stages": [{"saddle_between": "the reactants' complex and the products' complex, by descents in DFT", "imaginary_mode_cm-1": "126i", "enthalpy_over_the_free_reactants_at_298_K_kJ_mol": {"ωB97M-V": 59.2, "PW6B95-D3(BJ)": 56.0, "PBE0-D3(BJ)": 50.0, "r²SCAN-D4": 58.6, "CCSD(T)": 54.9, "range": "9.2 kJ/mol, 17% of their mean size", "signs": "agree"}, "of_which_zero_point_kJ_mol": 5.2, "entropy_at_298_K_J_mol_K": -174.0, "parting": ["Ru–Cl 2.27 Å, order 0.70", "Si–H 1.88 Å, order 0.28"], "forming": ["Ru–H 1.63 Å, order 0.60", "Si–Cl 2.19 Å, order 0.77"], "other_bonds_between_the_two": ["Ru–Si 3.02 Å, order 0.16"], "charge_on_the_first_reactants_atoms_e": -0.03, "structure_Å": "Ru 0.00 0.00 0.00; Cl -0.28 2.08 -0.86; Cl -1.84 -1.15 0.26; Cl 0.94 -1.00 -1.81; Cl 1.57 -0.18 1.50; Cl 0.18 2.76 2.62; Si -1.13 2.58 1.09; H -0.68 0.77 1.26; H -1.38 3.98 0.69; Cl -2.98 1.87 1.47"}]}], "rates": {"°C": [100, 200, 300, 400], "log10_rate_constant_cm3_per_molecule_and_s": {"ωB97M-V": [-23.9, -22.0, -20.8, -19.9], "PW6B95-D3(BJ)": [-23.4, -21.7, -20.5, -19.7], "PBE0-D3(BJ)": [-22.6, -21.0, -20.0, -19.2], "r²SCAN-D4": [-23.8, -22.0, -20.8, -19.9], "CCSD(T)": [-23.3, -21.6, -20.4, -19.6], "range": [1.3, 1.0, 0.8, 0.7]}, "ωB97M-V_log10_chance_per_collision": [-14.3, -12.5, -11.3, -10.5], "ωB97M-V_limited_at_300_°C_by": "a saddle", "ωB97M-V_tunnelling_factor_at_the_highest_saddle": [1.0, 1.0, 1.0, 1.0]}, "doubts": ["Some of these results are doubtful; see the notes after them."], "notes_on_the_results": {"doubts": ["RuCl4 is lower as a quintet in r²SCAN-D4 (12 kJ/mol), but every method's values are for the singlet.", "RuHCl3 is lower as a triplet in PBE0-D3(BJ) (4 kJ/mol) and r²SCAN-D4 (6 kJ/mol), but every method's values are for the singlet."]}, "run_times": ["search over shapes, conformers and spins, with the learned potential OrbMol-v2, 4 runs (5 atoms): 13 to 31 s each on 4 vCPUs (AMD EPYC, Intel Xeon).", "ωB97X-D3(BJ) relaxations and vibrations, and single points in four functionals, in PySCF, 2 runs (5 atoms): 2,444 to 3,400 s each on 16 vCPUs (AMD EPYC).", "ωB97X-D3(BJ) relaxations and vibrations, and single points in four functionals, in PySCF (5 atoms): 66 s on 4 vCPUs (AMD EPYC).", "ωB97X-D3(BJ) relaxations and vibrations, and single points in four functionals, in PySCF (5 atoms): 83 s on 8 vCPUs (Intel Xeon).", "search for a reaction's path, with the learned potential OrbMol-v2, 2 runs (10 atoms): 168 to 337 s each on 16 vCPUs (AMD EPYC).", "ωB97X-D3(BJ) saddle search and vibrations, and single points in four functionals, in PySCF (10 atoms): 3,117 s on 16 vCPUs (Intel Xeon).", "CCSD(T) in a triple-zeta basis, and MP2 in that and a quadruple-zeta one, in PySCF (10 atoms): 5,081 s on 32 vCPUs (AMD EPYC).", "CCSD(T) in a triple-zeta basis, and MP2 in that and a quadruple-zeta one, in PySCF, 2 runs (5 atoms): 322 to 392 s each on 8 vCPUs (AMD EPYC).", "CCSD(T) in a triple-zeta basis, and MP2 in that and a quadruple-zeta one, in PySCF, 2 runs (5 atoms): 63 to 143 s each on 4 vCPUs (AMD EPYC)."]}